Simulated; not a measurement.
{"formula": "La3Mn2Si2N3", "space_group": "I4/mmm", "property": "Bader charges", "method": {"name": "r²SCAN, with Bader's analysis of the density", "program": "our DFT code", "known_error": "In our tests on over 100 crystals, our DFT code's and VASP's mean charges of an element differed by 0.01 e in the median, and by about 0.3 e at most, in perchlorates, where our DFT code's match a calculation with all the electrons."}, "notes": ["Sites are numbered by element in the order of the structure's list, and are given only where an element's atoms differ by 0.05 e or more.", "A Bader charge is not an oxidation state: in a salt it's usually smaller, and in an alloy it also counts how the atoms share the space.", "Our own script averages the atoms' charges, and gives any maximum of the density on a bond between two like atoms of a non-metal or metalloid to those atoms.", "Electrons between the atoms, as in an electride, count as an atom's unless the density has a maximum there.", "The remaining notes are on the crystal's structure and ground state.", "r²SCAN can give a metal moments that are too large, or that the real one lacks, and can choose the wrong order."], "caution": "The crystal's structure or ground state is in some doubt; see the notes after the results.", "structure": {"cell": {"a": 3.826, "c": 22.809}, "sites": [["La", "2a", 0, 0, 0], ["La", "4e", 0, 0, 0.3844], ["Mn", "4d", 0, 0.5, 0.25], ["Si", "4e", 0, 0, 0.1857], ["N", "2b", 0, 0, 0.5], ["N", "4e", 0, 0, 0.1084]], "relaxed_in": "r²SCAN", "starting_structure": "a guess, made by putting other elements into another crystal's structure, and relaxing or resizing it with learned potentials"}, "values": {"mean_charges_e": {"La": 1.76, "Mn": 0.22, "Si": 0.11, "N": -1.98}, "charges_of_unlike_sites_e": {"La1": 1.82, "La2": 1.73, "N1": -1.81, "N2": -2.07}, "mean_basin_volumes_Å3": {"La": 20.0, "Mn": 13.6, "Si": 15.2, "N": 16.4}}, "ground_state": {"method": "r²SCAN", "program": "our DFT code", "energy_above_hull_meV_per_atom": 18, "magnetic_order": "antiferromagnetic"}, "notes_on_the_results": {"notes": ["The remaining notes are on the crystal's structure and ground state.", "In its magnetic order, a distortion strains the crystal by up to 1.4% and shifts atoms by up to 0.09 Å, which is averaged out in the structure that is given.", "The ground state's bands, in r²SCAN, touch or overlap only slightly, and that functional can close a real gap."]}, "run_times": {"this_property": ["Our DFT code, r²SCAN single point with Bader charges (20 atoms, 400 k-points, spin-polarised): 92 s on 16 vCPUs (AMD EPYC)."]}}